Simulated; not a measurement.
{"formula": "Ba3AgBiO6", "space_group": "R-3c", "property": "phonon spectrum", "method": {"name": "harmonic phonons by finite displacements in r²SCAN", "program": "The DFT code for the forces and phonopy 4.13 for the interpolation, with our own scripts for the force constants and sums", "known_error": "In our tests of r²SCAN on insulators without moments, the highest optical frequency at Γ, without any longitudinal shift, was typically 1.3% from the measured one (91 crystals) and the entropy at 298 K 1.2% (62), with nine in ten within about 6 and 4%, but one soft polar mode was 30% too low."}, "notes": ["The force constants are from frozen waves at 4 distinct wavevectors, on a superlattice that is at least 14 Å across.", "The LO–TO splitting is from Born charges and ε∞ found by perturbation theory with r²SCAN.", "The sums over the modes are given whether or not the crystal survives to each temperature, and leave out anharmonicity and thermal expansion.", "An instability between the calculated wavevectors could be missed, as could a weak one to a uniform strain.", "The Debye temperature is that of a Debye spectrum with the same mean frequency, and can lie far from the usual one, which rests on the sound waves.", "The dispersion's lines are in the reciprocal axes of the conventional cell, and run from Γ up to the wave that doubles the primitive cell. A point with * is interpolated, which is least sure for the lowest branches, and can make a real mode imaginary. At ζ = 0 the longitudinal modes have their shift for that direction.", "Wavevectors q are in the reciprocal axes of the conventional cell.", "The vibrations are calculated without spin–orbit coupling, which can shift them with such heavy atoms.", "The remaining notes are on the crystal's structure and ground state.", "r²SCAN puts Cu's and Ag's filled d levels too high, so such a compound's gap is typically 0.8 to 1.5 eV too narrow, and can close."], "values": {"has_imaginary_modes": false, "highest_frequency_cm-1": 555, "optical_frequencies_at_gamma_cm-1": [42, 42, 45, 45, 73, 73, 73, 82, 87, 92, 93, 93, 97, 97, 104, 112, 112, 121, 125, 125, 126, 126, 138, 141, 146, 146, 148, 148, 148, 164, 169, 169, 180, 198, 209, 209, 242, 245, 245, 263, 270, 270, 302, 305, 305, 325, 325, 326, 326, 358, 368, 443, 443, 455, 455, 457, 479, 479, 482, 482, 485, 544, 549], "frequencies_at_zone_boundary_cm-1": {"q = (1/2, 0, 1/2)": [40, 40, 42, 42, 56, 56, 61, 61, 74, 74, 81, 81, 92, 92, 93, 93, 100, 100, 104, 104, 108, 108, 121, 121, 141, 141, 145, 145, 151, 151, 154, 154, 161, 161, 168, 168, 223, 223, 230, 230, 240, 240, 277, 277, 279, 279, 319, 319, 320, 320, 347, 347, 368, 368, 441, 441, 454, 454, 472, 472, 480, 480, 517, 517, 549, 549], "q = (0, 1/2, 1)": [42, 42, 42, 42, 47, 50, 60, 66, 73, 74, 80, 82, 85, 87, 94, 95, 101, 106, 106, 107, 119, 121, 126, 127, 129, 132, 135, 136, 139, 142, 146, 156, 164, 166, 170, 196, 201, 212, 228, 235, 245, 259, 264, 272, 287, 287, 303, 304, 316, 327, 342, 349, 376, 377, 422, 438, 454, 460, 469, 480, 481, 488, 507, 520, 548, 554], "q = (0, 0, 3/2)": [43, 43, 43, 43, 68, 68, 69, 69, 69, 69, 89, 89, 89, 89, 90, 90, 100, 100, 100, 100, 113, 113, 131, 131, 131, 131, 135, 135, 154, 154, 155, 155, 155, 155, 159, 159, 235, 235, 235, 235, 236, 236, 282, 282, 282, 282, 289, 289, 331, 331, 331, 331, 381, 381, 437, 437, 437, 437, 483, 483, 500, 500, 500, 500, 553, 553]}, "dispersion_cm-1": {"(ζ, 0, 0)": {"ζ = 0": [0, 0, 0, 42, 42, 45, 47, 73, 73, 74, 82, 87, 92, 93, 93, 97, 98, 104, 112, 112, 121, 125, 125, 126, 132, 138, 141, 146, 147, 148, 148, 164, 169, 169, 174, 180, 198, 209, 209, 242, 245, 250, 263, 270, 302, 305, 305, 309, 325, 325, 326, 358, 368, 381, 443, 443, 455, 457, 458, 479, 479, 482, 485, 538, 544, 549], "ζ = 3/4*": [40, 41, 42, 42, 47, 55, 61, 63, 71, 77, 79, 81, 86, 87, 96, 97, 103, 103, 107, 111, 113, 116, 117, 128, 128, 131, 136, 137, 141, 141, 147, 158, 160, 166, 174, 187, 208, 218, 224, 237, 250, 256, 271, 272, 280, 281, 297, 316, 320, 322, 339, 351, 374, 376, 425, 431, 455, 457, 470, 478, 484, 495, 507, 518, 548, 554], "ζ = 3/2": [42, 42, 42, 42, 47, 50, 60, 66, 73, 74, 80, 82, 85, 87, 94, 95, 101, 106, 106, 107, 119, 121, 126, 127, 129, 132, 135, 136, 139, 142, 146, 156, 164, 166, 170, 196, 201, 212, 228, 235, 245, 259, 264, 272, 287, 287, 303, 304, 316, 327, 342, 349, 376, 377, 422, 438, 454, 460, 469, 480, 481, 488, 507, 520, 548, 554]}, "(ζ, ζ, 0)": {"ζ = 0": [0, 0, 0, 42, 42, 45, 47, 73, 73, 74, 82, 87, 92, 93, 93, 97, 98, 104, 112, 112, 121, 125, 125, 126, 132, 138, 141, 146, 147, 148, 148, 164, 169, 169, 174, 180, 198, 209, 209, 242, 245, 250, 263, 270, 302, 305, 305, 309, 325, 325, 326, 358, 368, 381, 443, 443, 455, 457, 458, 479, 479, 482, 485, 538, 544, 549], "ζ = 1/3*": [35, 40, 41, 42, 43, 54, 61, 68, 70, 77, 84, 86, 86, 91, 92, 97, 98, 101, 101, 110, 115, 119, 121, 129, 131, 135, 139, 139, 142, 147, 150, 161, 164, 166, 169, 189, 203, 216, 227, 229, 245, 257, 266, 275, 276, 299, 303, 308, 316, 327, 336, 356, 370, 378, 426, 440, 455, 459, 467, 478, 483, 485, 501, 525, 547, 554], "ζ = 1/2": [42, 42, 42, 42, 47, 50, 60, 66, 73, 74, 80, 82, 85, 87, 94, 95, 101, 106, 106, 107, 119, 121, 126, 127, 129, 132, 135, 136, 139, 142, 146, 156, 164, 166, 170, 196, 201, 212, 228, 235, 245, 259, 264, 272, 287, 287, 303, 304, 316, 327, 342, 349, 376, 377, 422, 438, 454, 460, 469, 480, 481, 488, 507, 520, 548, 554]}, "(0, 0, ζ)": {"ζ = 0": [0, 0, 0, 42, 42, 45, 45, 73, 73, 75, 82, 87, 92, 93, 93, 97, 97, 105, 112, 112, 121, 125, 125, 126, 126, 138, 141, 146, 146, 147, 148, 148, 169, 169, 178, 180, 198, 209, 209, 242, 245, 245, 270, 270, 302, 305, 305, 325, 325, 326, 326, 358, 362, 368, 443, 443, 455, 455, 479, 479, 482, 482, 485, 536, 544, 549], "ζ = 3/4*": [34, 34, 42, 42, 52, 52, 62, 69, 69, 69, 82, 82, 89, 89, 90, 93, 95, 107, 107, 109, 117, 117, 118, 127, 127, 131, 132, 132, 147, 147, 149, 156, 164, 164, 171, 171, 217, 223, 223, 243, 247, 247, 268, 268, 281, 292, 292, 320, 320, 336, 343, 343, 367, 377, 429, 429, 461, 461, 472, 472, 474, 504, 504, 521, 548, 553], "ζ = 3/2": [43, 43, 43, 43, 68, 68, 69, 69, 69, 69, 89, 89, 89, 89, 90, 90, 100, 100, 100, 100, 113, 113, 131, 131, 131, 131, 135, 135, 154, 154, 155, 155, 155, 155, 159, 159, 235, 235, 235, 235, 236, 236, 282, 282, 282, 282, 289, 289, 331, 331, 331, 331, 381, 381, 437, 437, 437, 437, 483, 483, 500, 500, 500, 500, 553, 553]}}, "density_of_states": {"bin_width_cm-1": 40, "percent_of_modes": [2, 14, 18, 15, 6, 6, 6, 6, 5, 3, 2, 7, 5, 4]}, "mean_frequency_cm-1": 224, "mean_frequency_by_element_cm-1": {"Ag": 74, "Ba": 103, "Bi": 155, "O": 322}, "debye_temperature_of_the_mean_frequency_K": 430, "widest_gap_cm-1": 40, "branch_groups": [{"branches": 54, "range_cm-1": [0, 382], "kinetic_energy_percent": {"O": 45, "Ba": 33, "Ag": 11, "Bi": 10}}, {"branches": 10, "range_cm-1": [422, 538], "kinetic_energy_percent": {"O": 96}}, {"branches": 2, "range_cm-1": [544, 555], "kinetic_energy_percent": {"O": 99}}], "zero_point_energy_meV_per_atom": 41.7, "vibrational_free_energy_meV_per_atom": {"50 K": 41, "100 K": 37, "200 K": 19, "298 K": -9, "600 K": -134, "1000 K": -358}, "vibrational_entropy_J_per_K_mol_atoms": {"50 K": 4.3, "100 K": 11.3, "200 K": 22.8, "298 K": 31.1, "600 K": 47.3, "1000 K": 59.8}, "isochoric_heat_capacity_J_per_K_mol_atoms": {"50 K": 7.2, "100 K": 13.3, "200 K": 19.5, "298 K": 22.0, "600 K": 24.1, "1000 K": 24.6}, "isochoric_specific_heat_at_298_K_J_per_g_K": 0.293, "mean_on_site_force_constant_N_per_m": {"Ag": 50, "Ba": 99, "Bi": 446, "O": 114}, "rms_displacement_along_one_axis_at_298_K_Å": {"Ag": 0.162, "Ba": 0.09, "Bi": 0.07, "O": 0.108}, "rms_displacement_along_one_axis_at_0_K_Å": {"Ag": 0.054, "Ba": 0.037, "Bi": 0.028, "O": 0.065}, "rms_displacement_by_axis_at_298_K_Å": {"Ag": {"c": 0.082, "perpendicular to c": 0.19}, "Ba": {"c": 0.091, "perpendicular to c": 0.09}, "Bi": {"c": 0.068, "perpendicular to c": 0.071}, "O": {"c": 0.107, "perpendicular to c": 0.109}}}, "structure": {"cell": {"a": 10.37, "c": 12.42}, "sites": [["Ag", "6a", 0, 0, 0.25], ["Ba", "18e", 0.348, 0, 0.25], ["Bi", "6b", 0, 0, 0], ["O", "36f", 0.02, 0.1765, 0.4009]], "relaxed_in": "r²SCAN", "starting_structure": "a guess, made by putting other elements into another crystal's structure, and relaxing or resizing it with learned potentials"}, "ground_state": {"method": "r²SCAN", "program": "dft", "energy_above_hull_meV_per_atom": 0, "magnetic_order": "none"}, "notes_on_the_results": {"notes": ["The optical frequencies at Γ are without the shift of the longitudinal modes, which takes none above the highest.", "The zone's boundary is listed only where a wave doubles the cell. The softest mode there has 79% of its kinetic energy on Ag and 17% on Ba, and moves the atoms mostly perpendicular to c. Ag moves furthest."]}, "run_times": {"this_property": ["r²SCAN single point (22 atoms, 128 k-points): 40 s on 4 vCPUs (AMD EPYC).", "r²SCAN single point, 56 runs: from 21 s (22 atoms, 128 k-points) to 2.0 min (44 atoms, 64 k-points) on 16 vCPUs, summing to 58 min.", "r²SCAN DFPT permittivity and Born charges with their ground state (22 atoms, 54 k-points, further k-points of its own for the field's response): 20 s on 16 vCPUs (AMD EPYC).", "phonopy, phonon spectrum and thermal properties from given force constants (22 atoms): 4 s on 4 vCPUs (AMD EPYC).", "phonopy, phonon density of states from given force constants (22 atoms): 3 s on 4 vCPUs (AMD EPYC).", "phonopy, phonon dispersion from given force constants (22 atoms): 2 s on 4 vCPUs (AMD EPYC).", "Together these used 16 vCPU-hours."]}}